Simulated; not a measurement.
{"material": "Fd-3m ZnGa₂O₄(100) on I4/mmm Ba₂PbO₄(001)", "family": "junctions of semiconductors and insulators", "design": {"substrate": "Ba2PbO4", "film": "ZnGa2O4", "fit": 1}, "method": "One abrupt interface between two stoichiometric slabs in vacuum, at 0 K, with the film strained to the substrate. Indices are on the axes of each space group's standard setting. Each crystal was relaxed beforehand in r²SCAN+rVV10 in VASP. The learned potential PET-MAD ranked its faces and endings, and with D3 chose the arrangement, and but for magnetic metals and some other magnets set the film's thinning and inner displacements and each slab's far face, which DFT holds as they are. r²SCAN+rVV10 in our DFT code (PAW, 480 eV, dipole correction) relaxed up to 6 Å on each side of the interface, and the same atoms of each slab alone, for up to three pairs of endings. The values are those of the pair with the highest work of separation less the cost of its two cuts, which is the potential's less what the bare slabs gain in DFT. Band edges are those of the unstrained bulk crystals in HSE06, plus any spin–orbit shift from r²SCAN in VASP, lined up by the atoms' potentials in each slab's middle, and followed to the interface along any field there.", "check_against_measurements": {"summary": "The valence offsets were compared with published measurements on 103 pairs, whatever face was measured, and the conduction offsets on 40, many of them derived from measured gaps. They were 0.91 and 0.93 eV off (root mean square). Half of the valence offsets were within 0.38 eV, but 19 missed by over 1 eV, and the worst by 3.9 eV. Sorted afterwards, those with a face that is said to be made neutral by a partly filled plane, or with a warning of a field, did no better than predicting no change, and those with a gap of over 6 eV were about 1.2 eV off. The work and the dipole are unchecked. About a fifth of the library was added after this comparison: most of its magnets, ordered alloys and semimetals, every crystal of over 24 atoms, and those with Pr, Nd or a noble gas.", "properties": {"valence offset": {"bar": "missed, with a mean error in a change of 0.92 eV, against a bar of 0.35 and 1.76 for predicting no change", "least_change_taken_as_resolved": "0.95 eV"}, "conduction offset": {"bar": "missed, with a mean error in a change of 0.70 eV, against a bar of 0.35 and 1.42 for predicting no change", "least_change_taken_as_resolved": "0.95 eV"}}}, "known_limit": "Our DFT code often warns that a k-mesh, which is shifted off Γ, lacks the crystal's symmetry. For 107 bulk crystals with that warning, the HSE06 gaps were within 0.1 eV of VASP's. Its effect on the slabs is untested.", "warnings": ["Nothing tests how far the two crystals would react in time, or whether this interface could be grown. Other faces, endings or oxygen contents can give very different values."], "caution": "Some of these results are doubtful; see the notes after them.", "substrate": {"formula": "Ba2PbO4", "space_group": "I4/mmm", "lattice_lengths_A": [4.31, 4.31, 13.245], "face": "(001)", "cells_in_the_ending": 1, "outer_planes_before_relaxing": "BaO, PbO₂ at 2.2 Å", "on_the_relaxed_bare_face": "each element's outermost atom lies at a depth of 0.0 Å for O, 0.2 Å for Ba and 2.1 Å for Pb", "hse06_gap_eV": 2.41, "r2scan_rvv10_gap_without_spin_orbit_coupling_eV": 1.74, "spin_orbit_coupling_included": true, "bare_ionisation_energy_eV": 4.81, "bare_electron_affinity_eV": 2.4}, "film": {"formula": "ZnGa2O4", "space_group": "Fd-3m", "lattice_lengths_A": [8.322, 8.322, 8.322], "face": "(100)", "cells_in_the_ending": 1, "outer_planes_before_relaxing": "GaO₂, Zn at 1.1 Å, Ga₂O₄ at 2.2 Å (the cut goes through a plane of Ga₂O₄, and leaves it partly filled, with GaO₂)", "on_the_relaxed_bare_face": "each element's outermost atom lies at a depth of 0.0 Å for O, 0.4 Å for Ga and 1.1 Å for Zn", "note": "The lattice lengths are the unstrained crystal's, and the bare levels the strained film's.", "hse06_gap_eV": 4.42, "r2scan_rvv10_gap_without_spin_orbit_coupling_eV": 3.2, "spin_orbit_coupling_included": true, "bare_ionisation_energy_eV": 9.67, "bare_electron_affinity_eV": 5.25}, "fit": "1 cell of ZnGa₂O₄(100) on 2 of Ba₂PbO₄(001), with [01-1] along [1-10], in 37.2 Å² and 105 atoms; the film is strained by +3.6% and +3.6% in the plane and −4.2% along its normal", "values": {"valence_offset_eV": -2.41, "conduction_offset_eV": -0.4, "work_of_separation_J_per_m2": 1.62, "shortest_distance_across_A": 1.81, "interface_dipole_eV": 2.44, "alignment": "staggered (type II), with the lower conduction edge in ZnGa₂O₄ and the higher valence edge in Ba₂PbO₄"}, "standard_errors": {}, "definitions": {"valence_offset_eV": "The film's valence edge less the substrate's.", "conduction_offset_eV": "The film's conduction edge less the substrate's.", "work_of_separation_J_per_m2": "The energy to part the interface into two relaxed slabs, with the film still strained.", "shortest_distance_across_A": "The shortest distance between an atom of the substrate and one of the film.", "interface_dipole_eV": "How far joining raises the film's levels against the substrate's, from where a common vacuum level puts them."}, "search": ["the learned potential PET-MAD, with D3's dispersion, relaxed 32 placings of 2 pairs of endings, and has a work of separation of 1.69 J/m² for this one", "Ba₂PbO₄ ends, before relaxing and in one cell of its face, in BaO, PbO₂ at 2.2 Å", "ZnGa₂O₄ ends, before relaxing and in one cell of its face, in GaO₂, Zn at 1.1 Å, Ga₂O₄ at 2.2 Å (the cut goes through a plane of Ga₂O₄, and leaves it partly filled, with GaO₂)"], "other_endings": ["in the same DFT with ZnGa₂O₄ ending in another arrangement of the same planes, which ranks 0.18 J/m² behind: valence offset −1.83 eV, conduction offset +0.18 eV, dipole +2.39 eV and work of separation 1.41 J/m², with a bare ionisation energy of 9.04 eV for ZnGa₂O₄ and Ga–O nearest across (its joined cell's furthest atom, of Zn, moved 0.72 Å)"], "bonding": "shortest distance across 1.81 Å (Ga–O, the film's atom first); contacts within 1.17 times their covalent radii and 0.7 Å of both atoms' shortest: Ga–O 2.7 per nm² at 1.81 Å, O–Ba 10.8 per nm² at 2.78–2.81 Å, Zn–Ba 2.7 per nm² at 3.24 Å", "structure": {"cell_A": [[4.31, 4.31, 0.0], [-4.31, 4.31, 0.0], [0.0, 0.0, 50.4]], "symbols": "O Ba Pb O O Ba O O Ba Pb O O Ba O O Ba Pb O O Ba O O Ba Pb O O Ba O O Ba Pb O O Ba O O Ba Pb O O Ba O O O Ga Zn O O Ga Ga O O Zn O O Ga Ga O O Zn O O Ga Ga O O Zn O O Ga Ga O O Zn O O Ga Ga O O Zn O O Ga Ga O O Zn O O Ga Ga O O Zn O O Ga Ga O O Zn Ga O O", "substrate_atoms": 42, "positions_from_the_learned_potential_A": [[4.3, 4.31, 6.51], [-2.16, 6.46, 6.72], [4.31, 4.31, 8.63], [2.15, 4.31, 8.62], [-0.01, 6.47, 8.62], [2.15, 2.15, 10.56], [-0.0, 0.01, 10.79], [2.16, 2.16, 13.09], [4.31, 4.31, 13.33], [2.16, 2.16, 15.25], [-0.0, 6.47, 15.25], [2.16, 4.31, 15.25], [0.0, 0.0, 17.17], [2.16, 2.16, 17.41], [-0.14, 0.16, 19.77], [2.11, 2.2, 19.96], [-4.29, 4.3, 21.9], [-2.11, 4.31, 21.59], [0.02, 2.21, 22.11], [2.14, 2.22, 23.99], [0.27, 8.33, 23.91], [-0.01, 4.31, 6.51], [2.15, 6.46, 6.72], [-0.0, 4.31, 8.63], [-2.16, 4.31, 8.62], [-0.01, 2.16, 8.62], [2.15, 6.46, 10.56], [-0.0, 4.32, 10.79], [-2.16, 2.16, 13.09], [-0.0, 4.31, 13.33], [2.16, 6.47, 15.25], [-0.0, 2.16, 15.25], [-2.16, 4.31, 15.25], [0.0, 4.31, 17.17], [2.16, 6.47, 17.41], [0.18, 4.14, 19.65], [-2.11, 2.11, 19.95], [-0.01, 4.33, 21.8], [2.12, 4.33, 22.1], [0.0, 6.44, 21.58], [-2.15, 2.18, 23.87], [-0.4, 4.72, 24.15], [4.15, 4.3, 43.79], [-1.67, 2.6, 43.89], [-2.93, 3.65, 43.46], [-1.12, 1.21, 42.79], [-0.24, 6.34, 41.69], [-2.12, 4.56, 41.8], [2.16, 2.25, 41.56], [-0.11, 4.43, 41.57], [0.14, 2.43, 41.6], [1.93, 4.28, 41.64], [0.95, 7.6, 40.64], [0.05, 4.28, 39.65], [1.97, 2.39, 39.65], [2.08, 4.43, 39.67], [-0.05, 2.26, 39.66], [-0.2, 0.23, 39.63], [-2.1, 2.14, 39.63], [-1.14, 5.49, 38.62], [-0.19, 2.14, 37.72], [2.21, 4.54, 37.72], [-2.22, 2.26, 37.67], [-0.07, 0.11, 37.67], [0.06, 6.69, 37.63], [-2.35, 4.3, 37.63], [1.01, 3.34, 36.68], [-4.26, 4.29, 35.73], [-2.34, 2.39, 35.73], [-2.23, 4.42, 35.68], [-0.07, 6.57, 35.68], [-0.19, 4.54, 35.63], [-2.1, 6.45, 35.63], [-1.15, 1.18, 34.68], [-0.19, 6.45, 33.73], [-2.1, 4.54, 33.73], [2.09, 2.26, 33.69], [-0.07, 4.42, 33.69], [0.06, 2.38, 33.64], [1.96, 4.3, 33.64], [-3.3, 3.34, 32.69], [0.05, 4.29, 31.74], [1.97, 2.39, 31.74], [2.08, 4.42, 31.7], [-0.07, 2.26, 31.7], [-0.19, 0.23, 31.65], [-2.1, 2.14, 31.65], [-1.15, 5.49, 30.77], [-0.19, 2.14, 29.72], [2.21, 4.53, 29.72], [-2.22, 2.25, 29.71], [-0.07, 0.11, 29.73], [0.07, 6.69, 29.74], [-2.34, 4.28, 29.74], [1.06, 3.29, 28.6], [-4.21, 4.25, 27.78], [-2.42, 2.45, 27.74], [-2.21, 4.47, 27.85], [-0.12, 6.56, 27.85], [-0.24, 4.58, 27.53], [-2.01, 6.36, 27.66], [-1.09, 1.12, 26.72], [0.28, 4.06, 25.71], [-0.09, 2.3, 25.68], [2.03, 4.45, 25.68]], "relaxed_positions_A": [[4.3, 4.31, 6.51], [-2.16, 6.46, 6.72], [4.31, 4.31, 8.63], [2.15, 4.31, 8.62], [-0.01, 6.47, 8.62], [2.15, 2.15, 10.56], [-0.0, 0.01, 10.79], [2.16, 2.16, 13.09], [4.31, 4.31, 13.33], [2.16, 2.16, 15.25], [0.0, 6.47, 15.25], [2.16, 4.31, 15.25], [0.0, 0.0, 17.17], [2.16, 2.16, 17.41], [-0.15, 0.17, 19.79], [2.1, 2.21, 19.96], [-4.29, 4.31, 21.91], [-2.12, 4.31, 21.64], [0.0, 2.22, 22.11], [2.13, 2.22, 23.94], [0.26, 8.35, 23.93], [-0.01, 4.31, 6.51], [2.15, 6.46, 6.72], [-0.0, 4.31, 8.63], [-2.16, 4.31, 8.62], [-0.01, 2.16, 8.62], [2.15, 6.46, 10.56], [-0.0, 4.32, 10.79], [-2.16, 2.16, 13.09], [0.0, 4.31, 13.33], [2.16, 6.47, 15.25], [0.0, 2.16, 15.25], [-2.16, 4.31, 15.25], [0.0, 4.31, 17.17], [2.16, 6.47, 17.41], [0.18, 4.14, 19.67], [-2.11, 2.11, 19.96], [-0.02, 4.34, 21.81], [2.1, 4.35, 22.1], [-0.01, 6.45, 21.63], [-2.16, 2.19, 23.84], [-0.42, 4.73, 24.18], [4.16, 4.28, 43.79], [-1.66, 2.58, 43.9], [-2.93, 3.64, 43.47], [-1.11, 1.2, 42.79], [-0.24, 6.33, 41.69], [-2.11, 4.55, 41.8], [2.16, 2.24, 41.56], [-0.11, 4.42, 41.58], [0.15, 2.42, 41.61], [1.93, 4.26, 41.64], [0.95, 7.58, 40.65], [0.05, 4.27, 39.66], [1.98, 2.38, 39.65], [2.08, 4.42, 39.68], [-0.05, 2.25, 39.66], [-0.19, 0.22, 39.63], [-2.09, 2.13, 39.63], [-1.14, 5.48, 38.63], [-0.19, 2.13, 37.72], [2.22, 4.53, 37.72], [-2.22, 2.25, 37.68], [-0.06, 0.1, 37.68], [0.06, 6.68, 37.63], [-2.35, 4.28, 37.63], [1.01, 3.33, 36.68], [-4.25, 4.28, 35.73], [-2.34, 2.38, 35.73], [-2.22, 4.41, 35.68], [-0.07, 6.56, 35.68], [-0.19, 4.53, 35.64], [-2.1, 6.44, 35.64], [-1.14, 1.17, 34.69], [-0.19, 6.44, 33.74], [-2.09, 4.53, 33.74], [2.09, 2.25, 33.69], [-0.06, 4.41, 33.69], [0.06, 2.37, 33.65], [1.96, 4.28, 33.65], [-3.3, 3.33, 32.69], [0.06, 4.28, 31.74], [1.97, 2.38, 31.75], [2.09, 4.41, 31.7], [-0.07, 2.25, 31.7], [-0.19, 0.22, 31.65], [-2.1, 2.12, 31.65], [-1.14, 5.48, 30.75], [-0.18, 2.13, 29.73], [2.21, 4.52, 29.73], [-2.21, 2.24, 29.7], [-0.07, 0.1, 29.73], [0.08, 6.68, 29.74], [-2.34, 4.26, 29.74], [1.06, 3.28, 28.57], [-4.21, 4.23, 27.79], [-2.41, 2.44, 27.74], [-2.21, 4.46, 27.85], [-0.11, 6.54, 27.85], [-0.23, 4.57, 27.55], [-2.0, 6.35, 27.7], [-1.07, 1.09, 26.68], [0.27, 4.06, 25.71], [-0.07, 2.3, 25.69], [2.03, 4.42, 25.68]], "largest_force_eV_per_A": 0.018}, "notes_on_the_results": {"warnings": ["ZnGa₂O₄'s bare levels, and so the dipole, are those of its partly filled plane, and may be far from a real surface's. So may the line-up, where the crystals hardly bond."]}, "run_times": ["structure search with the learned potential PET-MAD and D3 (105 atoms): 397 s on 16 vCPUs (AMD EPYC).", "r²SCAN+rVV10 potentials and edges of a bulk crystal in our DFT code, 2 runs (7 to 14 atoms): 4 to 9 s each on 16 vCPUs (AMD EPYC, Intel Xeon).", "HSE06 band edges of a bulk crystal in our DFT code, 2 runs (7 to 14 atoms): 12 to 18 s each on 16 vCPUs (Intel Xeon).", "r²SCAN+rVV10 relaxation of a slab in our DFT code, 5 runs (42 to 105 atoms): 66 to 557 s each on 16 vCPUs (AMD EPYC).", "r²SCAN+rVV10 single point of a slab in our DFT code, 5 runs (42 to 105 atoms): 24 to 169 s each on 16 vCPUs (AMD EPYC, Intel Xeon)."]}